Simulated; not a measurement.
{"formula": "Mn3Ge", "space_group": "Pmmn", "property": "phonon spectrum", "method": {"name": "harmonic phonons by finite displacements in r²SCAN", "program": "The DFT code for the forces and phonopy 4.13 for the interpolation, with our own scripts for the force constants and sums", "known_error": "In our tests on crystals that r²SCAN makes magnetic metals, the highest optical frequency at Γ, without any longitudinal shift, was typically 4% from the measured one and at worst 19% (12 crystals), but it gave a stable ferromagnet (hcp Co) a large imaginary mode in two programs."}, "notes": ["The force constants are from frozen waves at 10 distinct wavevectors, on a superlattice that is at least 10 Å across.", "The electrons are smeared by 0.15 eV, which weakens any anomaly that comes from the Fermi surface.", "The sums over the modes are given whether or not the crystal survives to each temperature, and leave out anharmonicity, thermal expansion, the electrons' part and the spins' part.", "The forces are those of its calculated ferrimagnetic order at 0 K.", "The k-points can move a metal's low modes far: in our tests a denser mesh raised one by half in one metal, and made a large imaginary one real in another.", "An instability that the Fermi surface causes between the calculated wavevectors could be missed, as could a weak one to a uniform strain.", "The Debye temperature is that of a Debye spectrum with the same mean frequency, and can lie far from the usual one, which rests on the sound waves.", "The dispersion's lines are in the reciprocal axes of the conventional cell, and run from Γ up to the wave that doubles the primitive cell. A point with * is interpolated, which is least sure for the lowest branches, and can make a real mode imaginary.", "Wavevectors q are in the reciprocal axes of the conventional cell.", "The remaining notes are on the crystal's structure and ground state.", "r²SCAN can give a metal moments that are too large, or that the real one lacks, and can choose the wrong order.", "r²SCAN's large moments on Mn made several metals' volumes over 5% too large in our tests."], "caution": "The crystal's structure or ground state is in some doubt; see the notes after the results.", "values": {"has_imaginary_modes": false, "highest_frequency_cm-1": 272, "optical_frequencies_at_gamma_cm-1": [99, 114, 122, 123, 151, 162, 164, 169, 174, 184, 188, 188, 205, 222, 227, 228, 237, 238, 250, 256, 259], "frequencies_at_zone_boundary_cm-1": {"q = (0, 0, 1/2)": [70, 84, 84, 97, 131, 136, 142, 149, 152, 154, 161, 174, 176, 183, 187, 198, 201, 222, 233, 235, 240, 254, 255, 264], "q = (1/2, 0, 0)": [82, 82, 83, 83, 142, 142, 148, 148, 156, 156, 168, 168, 183, 183, 186, 186, 205, 205, 249, 249, 250, 250, 257, 257], "q = (0, 1/2, 0)": [86, 86, 87, 87, 117, 117, 148, 148, 152, 152, 176, 176, 182, 182, 194, 194, 207, 207, 218, 218, 242, 242, 247, 247], "q = (1/2, 1/2, 0)": [107, 107, 125, 125, 138, 138, 144, 144, 154, 154, 158, 158, 186, 186, 197, 197, 209, 209, 216, 216, 242, 242, 247, 247], "q = (0, 1/2, 1/2)": [108, 108, 111, 111, 121, 121, 136, 136, 164, 164, 171, 171, 196, 196, 200, 200, 216, 216, 220, 220, 228, 228, 231, 231], "q = (1/2, 0, 1/2)": [114, 114, 124, 124, 136, 136, 151, 151, 158, 158, 164, 164, 167, 167, 185, 185, 200, 200, 217, 217, 267, 267, 270, 270], "q = (1/2, 1/2, 1/2)": [132, 132, 136, 136, 145, 145, 151, 151, 160, 160, 164, 164, 173, 173, 177, 177, 218, 218, 220, 220, 242, 242, 243, 243]}, "dispersion_cm-1": {"(ζ, 0, 0)": {"ζ = 0": [0, 0, 0, 99, 114, 122, 123, 151, 162, 164, 169, 174, 184, 187, 188, 205, 223, 227, 228, 237, 238, 250, 256, 259], "ζ = 1/8*": [24, 24, 48, 99, 112, 122, 127, 148, 162, 163, 163, 176, 184, 186, 197, 199, 211, 230, 237, 239, 240, 250, 255, 258], "ζ = 1/4*": [46, 47, 94, 97, 107, 125, 136, 144, 158, 160, 161, 179, 179, 187, 188, 200, 209, 236, 238, 241, 246, 248, 251, 261], "ζ = 3/8*": [65, 67, 93, 96, 132, 138, 143, 148, 151, 155, 162, 173, 175, 181, 188, 199, 211, 215, 243, 246, 249, 251, 253, 261], "ζ = 1/2": [82, 82, 83, 83, 142, 142, 148, 148, 156, 156, 168, 168, 183, 183, 186, 186, 205, 205, 249, 249, 250, 250, 257, 257]}, "(0, ζ, 0)": {"ζ = 0": [0, 0, 0, 99, 114, 122, 123, 151, 162, 164, 169, 174, 184, 187, 188, 205, 223, 227, 228, 237, 238, 250, 256, 259], "ζ = 1/8*": [22, 22, 31, 106, 116, 124, 127, 143, 150, 168, 172, 174, 183, 183, 197, 204, 225, 226, 226, 231, 233, 250, 254, 259], "ζ = 1/4*": [44, 44, 61, 120, 126, 127, 130, 133, 139, 156, 173, 177, 182, 194, 200, 201, 216, 218, 223, 226, 234, 246, 251, 256], "ζ = 3/8*": [66, 66, 88, 108, 111, 136, 137, 138, 149, 157, 160, 184, 186, 189, 197, 198, 203, 214, 215, 222, 241, 242, 246, 253], "ζ = 1/2": [86, 86, 87, 87, 117, 117, 148, 148, 152, 152, 176, 176, 182, 182, 194, 194, 207, 207, 218, 218, 242, 242, 247, 247]}, "(0, 0, ζ)": {"ζ = 0": [0, 0, 0, 99, 114, 122, 123, 151, 162, 164, 169, 174, 184, 187, 188, 205, 223, 227, 228, 237, 238, 250, 256, 259], "ζ = 1/8*": [20, 26, 40, 100, 118, 121, 122, 151, 158, 162, 166, 170, 184, 187, 195, 208, 222, 222, 226, 239, 243, 251, 253, 257], "ζ = 1/4*": [40, 50, 81, 104, 108, 121, 139, 150, 152, 155, 159, 172, 182, 186, 199, 209, 216, 222, 230, 238, 246, 249, 251, 258], "ζ = 3/8*": [58, 72, 94, 103, 119, 125, 142, 148, 152, 154, 163, 174, 178, 184, 189, 199, 219, 222, 225, 237, 243, 251, 254, 262], "ζ = 1/2": [70, 84, 84, 97, 131, 136, 142, 149, 152, 154, 161, 174, 176, 183, 187, 198, 201, 222, 233, 235, 240, 254, 255, 264]}}, "density_of_states": {"bin_width_cm-1": 20, "percent_of_modes": [0, 0, 1, 2, 4, 7, 11, 16, 13, 11, 9, 11, 13, 2]}, "mean_frequency_cm-1": 175, "mean_frequency_by_element_cm-1": {"Mn": 179, "Ge": 166}, "debye_temperature_of_the_mean_frequency_K": 337, "widest_gap_cm-1": 0, "zero_point_energy_meV_per_atom": 32.6, "vibrational_free_energy_meV_per_atom": {"50 K": 32, "100 K": 30, "200 K": 13, "298 K": -14, "600 K": -141, "1000 K": -369}, "vibrational_entropy_J_per_K_mol_atoms": {"50 K": 2.0, "100 K": 9.1, "200 K": 22.1, "298 K": 31.2, "600 K": 48.0, "1000 K": 60.7}, "isochoric_heat_capacity_J_per_K_mol_atoms": {"50 K": 5.5, "100 K": 15.1, "200 K": 21.7, "298 K": 23.4, "600 K": 24.5, "1000 K": 24.8}, "isochoric_specific_heat_at_298_K_J_per_g_K": 0.394, "mean_on_site_force_constant_N_per_m": {"Mn": 112, "Ge": 128}, "rms_displacement_along_one_axis_at_298_K_Å": {"Mn": 0.082, "Ge": 0.076}, "rms_displacement_along_one_axis_at_0_K_Å": {"Mn": 0.044, "Ge": 0.04}, "rms_displacement_by_axis_at_298_K_Å": {"Mn": {"a": 0.079, "b": 0.084, "c": 0.083}, "Ge": {"a": 0.076, "b": 0.076, "c": 0.076}}}, "structure": {"origin_choice": 2, "cell": {"a": 4.453, "b": 5.31, "c": 4.614}, "sites": [["Mn", "2a", 0.25, 0.25, 0.174], ["Mn", "4e", 0.25, 0.5011, 0.6777], ["Ge", "2b", 0.25, 0.75, 0.186]], "relaxed_in": "r²SCAN", "starting_structure": "a guess, made by putting other elements into a known structure and scaling its cell"}, "ground_state": {"method": "r²SCAN", "program": "dft", "energy_above_hull_meV_per_atom": 24, "magnetic_order": "ferrimagnetic"}, "notes_on_the_results": {"notes": ["The zone's boundary is listed only where a wave doubles the cell. The softest mode there has 84% of its kinetic energy on Mn and 16% on Ge, and moves the atoms mostly along a. Mn moves furthest.", "The spectrum has no gap wider than 6 cm⁻¹.", "The remaining notes are on the crystal's structure and ground state.", "Another structure of this formula, one from our own calculations in space group I4/mmm, lies 17 meV per atom below the crystal."]}, "run_times": {"this_property": ["r²SCAN single point, 48 runs (spin-polarised): from 20 s (8 atoms, 864 k-points) to 6.8 min (32 atoms, 216 k-points) on 16 vCPUs, summing to 2.2 h.", "phonopy, phonon spectrum and thermal properties from given force constants (8 atoms): 1 s on 4 vCPUs (AMD EPYC).", "phonopy, phonon density of states from given force constants (8 atoms): 1 s on 4 vCPUs (AMD EPYC).", "phonopy, phonon dispersion from given force constants (8 atoms): 1 s on 4 vCPUs (AMD EPYC).", "Together these used 35 vCPU-hours."]}}